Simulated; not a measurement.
{"material": "amorphous Si₁₇As₁₁Te₇₂", "family": "chalcogenide glasses", "design": {"Ge": 0, "As": 11, "Sb": 0, "Si": 17, "Ga": 0, "chalcogens": {"Te": 100}}, "nominal_atomic_percent": {"Si": 17, "As": 11, "Te": 72.0}, "method": "One small cell of this glass, which a learned potential quenched from the melt. r²SCAN-D3 in the DFT code relaxed the atoms without spin, in a cell whose volume the potential had set, and HSE06 was run on the result. A gap lies between a cell's highest filled and lowest empty levels at Γ. The gap without tail states leaves about four orbitals per hundred atoms out of each band. The formation energy is from the elements' crystals, with no correction. The quench is many orders of magnitude faster than any real melt's, and the glass has no hydrogen or pores, so a deposited film may be denser or lighter. This composition may crystallise or unmix when it is really melted. In tests r²SCAN-D3 lowered the potential's resting cells by 20 to 75 meV/atom, so the potential's structures are approximate.", "check_against_measurements": "None of these values has been checked against measurements.", "atoms_in_the_cell": {"As": 8, "Si": 13, "Te": 56}, "shows_crystalline_order": false, "formation_energy_ev_per_atom": 0.055, "r2scan_gap_ev": 0.786, "r2scan_gap_without_tail_states_ev": 1.224, "hse06_gap_ev": 1.136, "hse06_gap_without_tail_states_ev": 1.608, "relaxation": {"converged": true, "steps": 19, "energy_change_ev": -2.604, "largest_force_left_ev_per_angstrom": 0.028}, "structure_from_the_learned_potential": {"cubic_cell_side_angstrom": 13.997, "positions_angstrom": {"As": [[2.989, 9.051, 7.397], [2.445, 5.699, 12.033], [7.622, 9.397, 12.378], [0.834, 1.614, 1.407], [9.262, 11.983, 5.421], [9.497, 8.134, 13.42], [10.078, 11.676, 1.73], [9.742, 4.705, 0.688]], "Si": [[3.018, 10.028, 5.181], [6.526, 8.314, 6.556], [6.855, 1.812, 0.522], [0.795, 5.148, 1.327], [10.751, 10.077, 0.026], [4.569, 2.286, 8.523], [13.151, 11.099, 11.028], [2.067, 11.158, 12.48], [2.452, 2.117, 9.462], [5.517, 12.307, 13.47], [0.851, 8.263, 6.577], [9.038, 2.474, 1.095], [4.096, 3.904, 11.983]], "Te": [[9.847, 2.109, 11.121], [4.342, 11.412, 11.403], [11.571, 1.262, 7.102], [13.953, 3.457, 13.655], [12.793, 6.465, 2.132], [5.209, 3.766, 0.316], [6.251, 4.696, 3.253], [8.528, 4.511, 12.349], [7.789, 0.677, 7.064], [7.228, 4.565, 6.115], [5.742, 3.97, 10.036], [10.821, 11.539, 11.954], [1.548, 1.749, 5.975], [3.871, 13.267, 1.133], [5.684, 0.034, 8.729], [6.542, 10.231, 8.215], [2.227, 11.013, 0.987], [11.725, 12.968, 5.553], [6.68, 9.306, 4.203], [12.526, 1.107, 2.608], [6.485, 0.558, 2.701], [4.444, 6.918, 6.909], [9.225, 10.661, 7.735], [2.679, 6.596, 0.539], [1.366, 4.384, 9.134], [10.772, 1.232, 13.735], [13.019, 9.426, 0.888], [8.188, 6.287, 2.186], [4.132, 8.592, 3.42], [12.675, 3.909, 9.842], [12.841, 11.129, 8.523], [2.91, 1.675, 11.883], [1.254, 0.238, 8.35], [0.548, 13.065, 11.809], [10.08, 10.044, 3.772], [11.806, 4.23, 3.604], [6.794, 10.467, 0.644], [1.589, 13.545, 4.201], [6.263, 7.099, 12.322], [0.746, 9.2, 11.567], [11.288, 13.98, 9.532], [1.754, 3.513, 3.006], [12.494, 5.81, 11.871], [3.942, 7.56, 10.929], [8.633, 6.912, 6.749], [0.545, 9.89, 4.676], [10.693, 7.799, 11.071], [12.302, 5.48, 6.067], [4.364, 2.948, 6.111], [1.018, 5.913, 5.662], [3.885, 12.381, 5.234], [9.025, 1.596, 3.483], [12.87, 8.321, 8.132], [12.657, 12.313, 1.868], [6.97, 0.189, 12.577], [8.635, 3.081, 8.251]]}}, "structure_relaxed_by_dft": {"cubic_cell_side_angstrom": 13.997, "positions_angstrom": {"As": [[2.877, 9.238, 7.386], [2.375, 5.577, 12.388], [7.474, 8.938, 12.516], [0.584, 1.744, 1.204], [9.515, 12.022, 5.14], [9.594, 7.946, 13.382], [10.42, 11.508, 1.578], [9.836, 4.579, 0.583]], "Si": [[2.962, 10.247, 5.21], [6.487, 8.641, 6.286], [6.79, 1.757, 0.737], [0.234, 5.22, 1.622], [10.906, 9.913, 13.817], [4.556, 2.209, 8.884], [13.156, 10.9, 10.65], [2.23, 11.044, 12.116], [2.435, 1.89, 9.794], [5.615, 12.394, 13.243], [0.898, 8.304, 6.344], [8.971, 2.477, 1.223], [4.008, 3.756, 12.368]], "Te": [[9.71, 2.364, 10.801], [4.529, 11.511, 11.108], [11.845, 1.164, 6.749], [13.478, 3.684, 13.763], [12.407, 6.789, 2.567], [4.887, 3.456, 0.778], [6.394, 5.023, 3.5], [8.257, 4.295, 12.499], [7.686, 1.403, 7.054], [7.328, 5.094, 6.159], [5.429, 4.162, 10.266], [10.864, 11.366, 11.727], [1.478, 1.814, 6.533], [3.867, 12.957, 0.975], [6.117, 0.212, 8.946], [6.459, 10.835, 7.532], [2.642, 10.521, 0.574], [12.011, 12.878, 5.241], [6.636, 9.265, 3.812], [12.225, 0.798, 2.108], [6.723, 0.289, 2.834], [4.54, 7.19, 7.016], [9.259, 10.932, 7.558], [2.292, 6.513, 0.863], [1.27, 4.012, 9.171], [10.472, 0.837, 13.933], [13.209, 9.111, 0.437], [8.268, 6.282, 1.963], [3.95, 8.816, 3.42], [12.565, 3.352, 10.172], [12.728, 10.983, 8.163], [2.805, 1.542, 12.221], [1.437, 13.86, 8.721], [0.546, 12.888, 11.521], [10.274, 9.914, 3.711], [11.218, 4.858, 4.261], [7.167, 10.735, 0.406], [1.743, 13.899, 4.42], [5.941, 7.038, 13.507], [1.007, 9.126, 10.996], [11.623, 0.268, 9.344], [1.107, 3.407, 3.168], [12.709, 5.965, 11.472], [3.949, 7.491, 11.532], [8.686, 7.49, 6.731], [0.558, 9.993, 4.491], [10.568, 7.581, 10.95], [12.899, 5.013, 6.476], [4.256, 2.71, 6.431], [1.358, 5.924, 5.57], [3.964, 12.576, 5.372], [9.035, 1.7, 3.65], [12.724, 8.14, 7.647], [13.05, 11.93, 1.421], [6.836, 0.508, 12.547], [9.019, 3.523, 8.33]]}}, "run_times": ["a learned potential's quench at 0.5 K/ps in LAMMPS, 4 melts to a run, 4 runs (400 atoms): 6,670 to 6,887 s each on 4 vCPUs (AMD EPYC).", "a learned potential's quench of 6 small cells in LAMMPS (79 atoms): 277 s on 4 vCPUs (AMD EPYC).", "r²SCAN-D3 relaxation, 6 runs (77 to 81 atoms): 116 to 287 s each on 16 vCPUs (AMD EPYC).", "r²SCAN-D3 single point, 6 runs (77 to 81 atoms): 11 to 19 s each on 16 vCPUs (AMD EPYC).", "HSE06 single point, 6 runs (77 to 81 atoms): 26 to 45 s each on 16 vCPUs (AMD EPYC, Intel Xeon)."]}